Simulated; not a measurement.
{"material": "amorphous La₅₉Si₄₁ oxynitride with 24% N", "family": "silicate, aluminate and oxynitride glasses", "design": {"Al": 0, "Mg": 0, "Sr": 0, "La": 59, "Y": 0, "Sc": 0, "Ta": 0, "Ti": 0, "nitrogen": 24}, "nominal_atomic_percent": {"La": 23.39, "Si": 16.25, "O": 45.87, "N": 14.48}, "method": "One small cell of this glass, which a learned potential quenched from the melt. r²SCAN in the DFT code relaxed the atoms without spin, in a cell whose volume the potential had set, and HSE06 was run on the result. A gap lies between a cell's highest filled and lowest empty levels at Γ, so tail and defect states count. The formation energy is from the elements' crystals and O₂ and N₂ molecules, with no correction. The quench is many orders of magnitude faster than any real melt's, and the glass has no hydrogen or pores, so a deposited film may be denser or lighter. This composition may crystallise, unmix or lose nitrogen when it is really melted.", "check_against_measurements": "None of these values has been checked against measurements.", "atoms_in_the_cell": {"La": 18, "N": 12, "O": 35, "Si": 13}, "shows_crystalline_order": false, "formation_energy_ev_per_atom": -2.874, "r2scan_gap_ev": 3.052, "hse06_gap_ev": 3.983, "relaxation": {"converged": true, "steps": 13, "energy_change_ev": -0.184, "largest_force_left_ev_per_angstrom": 0.021}, "structure_from_the_learned_potential": {"cubic_cell_side_angstrom": 10.555, "positions_angstrom": {"La": [[6.263, 4.585, 9.439], [1.102, 2.157, 0.778], [0.968, 3.991, 4.652], [3.451, 8.608, 8.0], [7.423, 3.085, 5.639], [10.334, 0.418, 4.0], [3.969, 1.017, 4.624], [7.584, 0.839, 8.64], [8.35, 7.143, 4.298], [4.196, 6.945, 4.048], [8.64, 9.237, 0.925], [2.384, 4.47, 8.534], [10.247, 5.565, 1.223], [1.856, 8.959, 0.801], [10.284, 7.128, 8.376], [4.866, 0.882, 0.531], [8.082, 2.39, 1.863], [1.224, 0.999, 7.738]], "N": [[5.987, 6.535, 0.512], [6.207, 7.168, 5.562], [6.376, 5.279, 3.057], [8.722, 9.024, 8.127], [7.257, 6.597, 8.221], [5.898, 9.082, 7.575], [10.235, 8.329, 5.794], [5.034, 3.266, 4.433], [5.397, 1.9, 9.034], [5.194, 9.404, 4.685], [5.628, 4.739, 6.853], [3.308, 6.933, 1.403]], "O": [[0.288, 6.296, 4.09], [0.239, 3.423, 7.093], [2.184, 2.326, 9.318], [5.909, 1.432, 6.454], [4.183, 8.763, 10.295], [9.984, 2.047, 9.29], [5.708, 2.986, 1.668], [6.982, 8.905, 9.993], [1.989, 6.73, 8.271], [0.516, 8.764, 3.209], [3.136, 4.98, 5.443], [3.73, 4.516, 2.405], [10.007, 0.601, 1.663], [5.618, 0.608, 2.789], [4.046, 4.807, 10.173], [8.659, 2.036, 4.064], [3.594, 0.425, 7.196], [5.195, 8.614, 2.157], [0.027, 3.579, 2.495], [2.652, 0.561, 1.443], [7.408, 0.866, 0.356], [3.765, 2.891, 6.85], [8.172, 3.278, 8.001], [1.641, 9.653, 9.03], [7.941, 4.658, 0.796], [10.46, 7.694, 0.121], [8.157, 5.382, 5.914], [9.676, 0.413, 6.493], [1.616, 1.665, 4.75], [10.194, 4.778, 9.243], [1.787, 4.715, 0.589], [8.328, 6.872, 1.981], [7.771, 9.362, 5.632], [7.574, 9.323, 3.027], [2.335, 7.929, 5.017]], "Si": [[6.197, 8.837, 5.939], [4.442, 4.074, 5.834], [9.76, 3.428, 8.406], [9.16, 9.412, 6.54], [7.135, 8.288, 8.495], [0.781, 7.831, 4.561], [6.786, 6.006, 6.678], [7.05, 5.857, 1.6], [4.787, 7.661, 0.825], [5.996, 9.646, 3.195], [4.696, 1.626, 7.555], [3.272, 5.284, 0.99], [5.259, 3.986, 2.881]]}}, "structure_relaxed_by_dft": {"cubic_cell_side_angstrom": 10.555, "positions_angstrom": {"La": [[6.283, 4.567, 9.468], [1.128, 2.159, 0.797], [0.821, 3.883, 4.663], [3.564, 8.568, 8.014], [7.368, 3.137, 5.627], [10.235, 0.32, 4.048], [3.944, 1.022, 4.576], [7.592, 0.84, 8.59], [8.295, 7.078, 4.35], [4.15, 6.92, 4.029], [8.637, 9.228, 0.919], [2.456, 4.413, 8.511], [10.287, 5.589, 1.189], [1.863, 9.0, 0.874], [0.02, 7.314, 8.41], [4.91, 0.893, 0.498], [8.158, 2.422, 1.87], [1.212, 0.967, 7.714]], "N": [[5.967, 6.523, 0.638], [6.053, 7.197, 5.602], [6.559, 5.174, 3.102], [8.73, 8.923, 8.132], [6.968, 6.605, 8.264], [5.973, 9.208, 7.59], [10.278, 8.411, 5.738], [5.002, 3.267, 4.396], [5.384, 1.932, 8.98], [5.205, 9.485, 4.702], [5.497, 4.704, 6.841], [3.281, 6.973, 1.395]], "O": [[0.261, 6.284, 4.109], [0.241, 3.377, 7.089], [2.206, 2.242, 9.316], [5.888, 1.428, 6.402], [4.203, 8.804, 10.326], [10.007, 2.091, 9.329], [5.736, 3.01, 1.62], [6.974, 8.915, 10.015], [2.187, 6.675, 8.195], [0.606, 8.739, 3.157], [3.02, 4.905, 5.405], [3.856, 4.63, 2.394], [10.02, 0.596, 1.697], [5.628, 0.643, 2.788], [4.063, 4.874, 10.152], [8.759, 2.151, 4.113], [3.576, 0.369, 7.197], [5.153, 8.65, 2.2], [10.517, 3.609, 2.446], [2.698, 0.587, 1.472], [7.436, 0.896, 0.317], [3.682, 2.792, 6.754], [8.195, 3.319, 8.02], [1.546, 9.478, 8.916], [7.986, 4.68, 0.763], [10.497, 7.748, 0.168], [7.998, 5.424, 5.972], [9.574, 0.404, 6.562], [1.525, 1.62, 4.731], [10.292, 4.817, 9.199], [1.845, 4.664, 0.646], [8.379, 6.876, 2.008], [7.792, 9.255, 5.604], [7.568, 9.35, 3.023], [2.348, 7.888, 5.0]], "Si": [[6.179, 8.879, 5.95], [4.344, 4.028, 5.796], [9.784, 3.456, 8.417], [9.145, 9.375, 6.56], [7.115, 8.288, 8.519], [0.797, 7.815, 4.526], [6.597, 6.016, 6.711], [7.119, 5.849, 1.628], [4.787, 7.689, 0.863], [5.995, 9.683, 3.209], [4.682, 1.589, 7.512], [3.303, 5.321, 0.981], [5.334, 3.986, 2.868]]}}, "run_times": ["a learned potential's quench at 7 K/ps in LAMMPS, 4 melts to a run, 4 runs (401 atoms): 4,186 to 4,914 s each on 4 vCPUs (AMD EPYC).", "a learned potential's quench of 6 small cells in LAMMPS (83 atoms): 253 s on 4 vCPUs (AMD EPYC).", "r²SCAN relaxation, 6 runs (78 to 83 atoms): 34 to 195 s each on 16 vCPUs (AMD EPYC, Intel Xeon).", "r²SCAN single point, 6 runs (78 to 83 atoms): 7 to 21 s each on 16 vCPUs (AMD EPYC, Intel Xeon).", "HSE06 single point, 6 runs (78 to 83 atoms): 15 to 76 s each on 16 vCPUs (AMD EPYC, Intel Xeon)."]}